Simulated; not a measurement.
{"material": "P6₃/mmc Be(0001) on P3₁21 Te(10-10)", "family": "metals on semiconductors and insulators", "design": {"substrate": "Te", "film": "Be", "fit": 1}, "method": "One abrupt interface between two stoichiometric slabs in vacuum, at 0 K, with the film strained to the substrate. Indices are on the axes of each space group's standard setting. Each crystal was relaxed beforehand in r²SCAN+rVV10 in VASP. The learned potential PET-MAD ranked its faces and endings, and with D3 chose the arrangement, and but for magnetic metals and some other magnets set the film's thinning and inner displacements and each slab's far face, which DFT holds as they are. r²SCAN+rVV10 in our DFT code (PAW, 480 eV, dipole correction) relaxed up to 6 Å on each side of the interface, and the same atoms of each slab alone, for up to three pairs of endings. The values are those of the pair with the highest work of separation less the cost of its two cuts, which is the potential's less what the bare slabs gain in DFT. Band edges are those of the unstrained bulk crystals in HSE06, plus any spin–orbit shift from r²SCAN in VASP, lined up by the atoms' potentials in each slab's middle, and followed to the interface along any field there.", "check_against_measurements": {"summary": "The barriers were compared with published measurements on 249 pairs, whatever face was measured and with a pair's two barriers related by its measured gap, and were 0.45 eV off for electrons and 0.53 for holes (root mean square), with the largest misses on wide gaps. Their differences between two substrates under one metal beat predicting none, though for electrons only narrowly without the gaps of over 5 eV, but those between two metals on one substrate didn't: they were 0.44 eV off against 0.38, though 70% of those measured at 0.2 eV or more had the right sign. The works were compared with those of 62 pairs, mostly from liquid drops on ceramics or glass and then raised by 28% (the median by which the solid metals' calculated surface energies exceed their liquids' measured surface tensions), and were 0.76 J/m² too high on average, most of all on nitrides, SiC and diamond, and their differences were worse than predicting none (1.04 against 0.54 J/m²). The dipole is unchecked. Where two metals' barriers were calculated to differ by 0.65 eV or more, the measured difference was typically a third of that, so a ranking of metals is the calculation's, and may not hold in real contacts. The 25 electron barriers that were calculated at 0.6 eV or less, with 1.5 eV or more for holes, were 0.5 eV too low on average. About a fifth of the library was added after this comparison: most of its magnets, ordered alloys and semimetals, every crystal of over 24 atoms, and those with Pr, Nd or a noble gas. Eleven electron barriers with those metals, seven of them Cr's, were then 0.77 eV off, or 0.43 without Cr on BN, which was 2.2 eV too low. Three more were stopped unfinished.", "properties": {"electron barrier": {"bar": "missed, with an error in a change of substrate of 0.63 eV, against a bar of 0.40 and 1.31 for predicting no change", "least_change_taken_as_resolved": "0.65 eV"}, "hole barrier": {"bar": "missed, with an error in a change of substrate of 0.80 eV, against a bar of 0.40 and 1.71 for predicting no change", "least_change_taken_as_resolved": "0.8 eV"}}, "failed": {"a barrier's change between two metals on one substrate": "an error of 0.44 eV, against a bar of 0.40 and 0.38 for predicting no change", "work of separation": "an error in a change of 1.04 J/m², against a bar of 0.45 and 0.54 for predicting no change"}}, "known_limit": "Against measurements of liquid metals on crystals with a gap, this method's works of separation did worse than predicting no change. They are those of ideal, clean faces, and can be many times the measured ones, above all on diamond, SiC and nitrides.", "warnings": ["Nothing tests how far the two crystals would react in time, or whether this interface could be grown. Other faces, endings or oxygen contents can give very different values."], "caution": "Some of these results are doubtful; see the notes after them.", "substrate": {"formula": "Te", "space_group": "P3_121", "lattice_lengths_A": [4.467, 4.467, 5.95], "face": "(10-10)", "cells_in_the_ending": 1, "outer_planes_before_relaxing": "Te, Te at 1.0 Å, Te at 2.1 Å", "hse06_gap_eV": 0.41, "r2scan_rvv10_gap_without_spin_orbit_coupling_eV": 0.34, "spin_orbit_coupling_included": true, "bare_ionisation_energy_eV": 4.7, "bare_electron_affinity_eV": 4.29}, "film": {"formula": "Be", "space_group": "P6_3/mmc", "lattice_lengths_A": [2.261, 2.261, 3.574], "face": "(0001)", "cells_in_the_ending": 1, "outer_planes_before_relaxing": "Be, Be at 1.8 Å", "note": "The lattice lengths are the unstrained crystal's, and the bare levels the strained film's.", "bare_work_function_eV": 5.42}, "fit": "12 cells of Be(0001) on 2 of Te(10-10), with [11-20] along [1-210], in 53.2 Å² and 108 atoms; the film is strained by +1.3% and −1.2% in the plane and +0.1% along its normal", "values": {"electron_barrier_eV": 0.44, "hole_barrier_eV": -0.03, "work_of_separation_J_per_m2": 0.66, "shortest_distance_across_A": 2.42, "interface_dipole_eV": 0.69}, "standard_errors": {"electron_barrier_eV": 0.2, "hole_barrier_eV": 0.2, "interface_dipole_eV": 0.2}, "definitions": {"electron_barrier_eV": "The substrate's conduction edge less the Fermi level.", "hole_barrier_eV": "The Fermi level less the substrate's valence edge.", "work_of_separation_J_per_m2": "The energy to part the interface into two relaxed slabs, with the film still strained.", "shortest_distance_across_A": "The shortest distance between an atom of the substrate and one of the film.", "interface_dipole_eV": "How far joining raises the film's levels against the substrate's, from where a common vacuum level puts them.", "standard_errors": "Rough allowances for tied endings, a field in a slab, charge in r²SCAN's bands or a semimetal's gap on the k-mesh. They aren't statistical, and leave out the method's own error."}, "search": ["the learned potential PET-MAD, with D3's dispersion, relaxed 32 placings, and has a work of separation of 0.68 J/m² for this one", "Te ends, before relaxing and in one cell of its face, in Te, Te at 1.0 Å, Te at 2.1 Å", "Be ends, before relaxing and in one cell of its face, in Be, Be at 1.8 Å"], "other_endings": [], "bonding": "shortest distance across 2.42 Å (Be–Te, the film's atom first); contacts within 1.17 times their covalent radii and 0.7 Å of both atoms' shortest: Be–Te 13.2 per nm² at 2.42–2.64 Å", "structure": {"cell_A": [[4.467, 0.0, 0.0], [0.0, 11.901, 0.0], [0.0, 0.0, 46.08]], "symbols": "Te Te Te Te Te Te Te Te Te Te Te Te Te Te Te Te Te Te Te Te Te Te Te Te Te Te Te Te Te Te Te Te Te Te Te Te Be Be Be Be Be Be Be Be Be Be Be Be Be Be Be Be Be Be Be Be Be Be Be Be Be Be Be Be Be Be Be Be Be Be Be Be Be Be Be Be Be Be Be Be Be Be Be Be Be Be Be Be Be Be Be Be Be Be Be Be Be Be Be Be Be Be Be Be Be Be Be Be", "substrate_atoms": 36, "positions_from_the_learned_potential_A": [[2.75, 11.79, 6.67], [1.07, 1.9, 7.58], [2.82, 3.88, 8.69], [0.57, 11.89, 10.59], [3.28, 1.98, 11.6], [0.59, 3.97, 12.63], [2.83, 0.0, 14.44], [1.05, 1.98, 15.47], [2.83, 3.97, 16.5], [0.59, 0.0, 18.31], [3.28, 1.98, 19.34], [0.59, 3.97, 20.36], [2.83, 0.0, 22.18], [1.05, 1.98, 23.21], [2.8, 3.97, 24.24], [3.21, 0.87, 26.27], [0.98, 2.05, 27.59], [3.23, 4.27, 28.45], [2.75, 5.84, 6.67], [1.07, 7.85, 7.58], [2.82, 9.83, 8.69], [0.57, 5.94, 10.59], [3.28, 7.93, 11.6], [0.59, 9.92, 12.63], [2.83, 5.95, 14.44], [1.05, 7.93, 15.47], [2.83, 9.92, 16.5], [0.59, 5.95, 18.31], [3.28, 7.93, 19.34], [0.59, 9.92, 20.36], [2.83, 5.95, 22.18], [1.05, 7.93, 23.21], [2.65, 9.95, 24.3], [0.26, 6.37, 26.37], [2.54, 7.96, 27.2], [0.18, 10.11, 28.39], [2.25, 6.15, 39.41], [1.14, 5.47, 37.58], [2.26, 6.15, 35.8], [1.14, 5.47, 34.03], [2.26, 6.16, 32.25], [1.15, 5.52, 30.44], [3.37, 8.13, 39.41], [2.25, 7.45, 37.58], [3.37, 8.13, 35.8], [2.26, 7.46, 34.03], [3.39, 8.13, 32.23], [2.27, 7.45, 30.41], [0.02, 6.15, 39.41], [3.37, 5.47, 37.58], [0.02, 6.15, 35.8], [3.37, 5.47, 34.03], [0.03, 6.15, 32.28], [3.39, 5.56, 30.47], [1.14, 8.13, 39.41], [0.02, 7.45, 37.58], [1.14, 8.13, 35.8], [0.03, 7.46, 34.03], [1.15, 8.12, 32.24], [0.06, 7.44, 30.46], [2.25, 10.11, 39.41], [1.14, 9.44, 37.58], [2.26, 10.12, 35.8], [1.14, 9.44, 34.02], [2.27, 10.14, 32.22], [1.19, 9.39, 30.46], [3.37, 0.2, 39.41], [2.25, 11.42, 37.58], [3.37, 0.2, 35.8], [2.25, 11.42, 34.02], [3.37, 0.2, 32.27], [2.25, 11.45, 30.44], [0.02, 10.11, 39.41], [3.37, 9.44, 37.58], [0.02, 10.12, 35.8], [3.38, 9.44, 34.01], [0.04, 10.13, 32.24], [3.39, 9.42, 30.42], [1.14, 0.2, 39.41], [0.02, 11.42, 37.58], [1.14, 0.2, 35.8], [0.02, 11.42, 34.02], [1.14, 0.2, 32.22], [0.0, 11.48, 30.43], [2.25, 2.18, 39.41], [1.14, 1.5, 37.58], [2.26, 2.18, 35.8], [1.13, 1.5, 34.01], [2.25, 2.17, 32.23], [1.12, 1.5, 30.26], [3.37, 4.16, 39.41], [2.25, 3.49, 37.58], [3.37, 4.17, 35.8], [2.25, 3.49, 34.02], [3.36, 4.17, 32.26], [2.21, 3.46, 30.5], [0.02, 2.18, 39.41], [3.37, 1.5, 37.58], [0.02, 2.18, 35.8], [3.37, 1.51, 34.03], [0.0, 2.18, 32.21], [3.33, 1.47, 30.48], [1.14, 4.16, 39.41], [0.02, 3.49, 37.58], [1.14, 4.17, 35.8], [0.02, 3.48, 34.01], [1.12, 4.19, 32.23], [0.0, 3.49, 30.44]], "relaxed_positions_A": [[2.75, 11.79, 6.67], [1.07, 1.9, 7.58], [2.82, 3.88, 8.69], [0.57, 11.89, 10.59], [3.28, 1.98, 11.6], [0.59, 3.97, 12.63], [2.83, 0.0, 14.44], [1.05, 1.98, 15.47], [2.83, 3.97, 16.5], [0.59, 0.0, 18.31], [3.28, 1.98, 19.34], [0.59, 3.97, 20.36], [2.83, 0.0, 22.18], [1.05, 1.98, 23.21], [2.78, 4.0, 24.25], [3.19, 0.81, 26.27], [0.94, 2.08, 27.66], [3.24, 4.27, 28.42], [2.75, 5.84, 6.67], [1.07, 7.85, 7.58], [2.82, 9.83, 8.69], [0.57, 5.94, 10.59], [3.28, 7.93, 11.6], [0.59, 9.92, 12.63], [2.83, 5.95, 14.44], [1.05, 7.93, 15.47], [2.83, 9.92, 16.5], [0.59, 5.95, 18.31], [3.28, 7.93, 19.34], [0.59, 9.92, 20.36], [2.83, 5.95, 22.18], [1.05, 7.93, 23.21], [2.68, 9.95, 24.29], [0.35, 6.23, 26.27], [2.78, 7.94, 27.16], [0.27, 10.11, 28.36], [2.25, 6.13, 39.45], [1.14, 5.46, 37.62], [2.25, 6.14, 35.84], [1.14, 5.45, 34.05], [2.25, 6.14, 32.26], [1.15, 5.51, 30.46], [3.37, 8.12, 39.45], [2.25, 7.44, 37.62], [3.37, 8.12, 35.84], [2.26, 7.43, 34.05], [3.4, 8.11, 32.24], [2.27, 7.42, 30.39], [0.02, 6.13, 39.45], [3.37, 5.46, 37.62], [0.02, 6.14, 35.84], [3.37, 5.45, 34.05], [0.03, 6.14, 32.3], [3.39, 5.53, 30.48], [1.13, 8.12, 39.45], [0.02, 7.44, 37.62], [1.14, 8.12, 35.84], [0.03, 7.44, 34.07], [1.14, 8.1, 32.26], [0.06, 7.4, 30.5], [2.25, 10.1, 39.45], [1.14, 9.42, 37.62], [2.25, 10.1, 35.84], [1.14, 9.41, 34.04], [2.27, 10.13, 32.22], [1.19, 9.36, 30.46], [3.37, 0.18, 39.45], [2.25, 11.41, 37.62], [3.37, 0.19, 35.84], [2.25, 11.41, 34.05], [3.35, 0.18, 32.29], [2.24, 11.44, 30.45], [0.02, 10.1, 39.45], [3.37, 9.42, 37.62], [0.02, 10.1, 35.84], [3.38, 9.42, 34.03], [0.04, 10.1, 32.26], [3.4, 9.39, 30.41], [1.13, 0.18, 39.45], [0.02, 11.41, 37.62], [1.14, 0.19, 35.84], [0.02, 11.4, 34.03], [1.14, 0.18, 32.22], [-0.02, 11.45, 30.43], [2.25, 2.17, 39.45], [1.14, 1.49, 37.62], [2.25, 2.17, 35.84], [1.13, 1.48, 34.02], [2.25, 2.15, 32.24], [1.12, 1.47, 30.22], [3.37, 4.15, 39.45], [2.25, 3.47, 37.62], [3.37, 4.15, 35.84], [2.25, 3.46, 34.05], [3.35, 4.15, 32.28], [2.21, 3.44, 30.51], [0.02, 2.17, 39.45], [3.37, 1.49, 37.62], [0.02, 2.17, 35.84], [3.36, 1.49, 34.07], [-0.01, 2.17, 32.21], [3.32, 1.44, 30.5], [1.13, 4.15, 39.45], [0.02, 3.47, 37.62], [1.14, 4.15, 35.84], [0.01, 3.46, 34.04], [1.12, 4.18, 32.24], [-0.0, 3.47, 30.45]], "largest_force_eV_per_A": 0.076}, "notes_on_the_results": {"warnings": ["The Fermi level has reached r²SCAN's own valence band, whose carriers hold it back, so the barriers are less sure. The edges are read just behind the relaxed atoms.", "A negative barrier's size isn't reliable, since the edges were corrected after the charge had settled, and the k-mesh misses the band's extremum. It means that there is little or no barrier, and that the other is about the gap.", "The joined cell has rearranged, moving an atom of Te in Te by 2.4 Å, and another search could end elsewhere."]}, "run_times": ["structure search with the learned potential PET-MAD and D3 (108 atoms): 293 s on 16 vCPUs (AMD EPYC).", "r²SCAN+rVV10 potentials and edges of a bulk crystal in our DFT code (3 atoms): 4 s on 16 vCPUs (AMD EPYC).", "HSE06 band edges of a bulk crystal in our DFT code (3 atoms): 7 s on 16 vCPUs (AMD EPYC).", "r²SCAN+rVV10 relaxation of a slab in our DFT code, 3 runs (36 to 108 atoms): 37 to 214 s each on 16 vCPUs (AMD EPYC, Intel Xeon).", "r²SCAN+rVV10 single point of a slab in our DFT code, 3 runs (36 to 108 atoms): 29 to 241 s each on 16 vCPUs (AMD EPYC)."]}